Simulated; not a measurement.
{"formula": "Sb2O2(SO4)", "space_group": "P2_12_12", "property": "effective masses", "method": {"name": "r²SCAN+rVV10 without spin–orbit coupling or phonons, as the bare bands' conductivity masses, averaged over each edge's carriers at 300 K", "program": "The DFT code and BoltzTraP2 26.3.1", "known_error": "In our tests against HSE06 with spin–orbit coupling, r²SCAN's mean masses were 8% off for the electrons of 12 semiconductors and 13% off for the holes of nine, which were mostly too light."}, "notes": ["The layers lie in the ab plane.", "A carrier's mass is the harmonic mean over directions.", "The distance to the next band is the least at one k-point, among the states within 0.1 eV of the edge.", "Spin–orbit coupling on its heavy atoms can change the masses markedly.", "Coordinates of k are in the reciprocal axes of the conventional cell.", "The remaining notes are on the crystal's structure and ground state.", "The gap in r²SCAN+rVV10 is typically 20 to 30% too narrow, by our tests.", "With spin–orbit coupling a gap in r²SCAN+rVV10 is usually too narrow, so it needn't be nearer the real one than the gap without."], "values": {"electron_mass_mₑ": 1.1, "electron_masses_by_direction_mₑ": {"along b": 0.6, "along c": 1.6, "along a": 1.8}, "electron_mass_within_layers_mₑ": 0.9, "electron_density_of_states_mass_mₑ": 2.8, "effective_density_of_conduction_states_at_300_K_per_cm3": 1.2e+20, "conduction_bottom_at": "near k = (0.3, 0, 0.27)", "distance_to_the_next_conduction_band_eV": 0.07, "hole_mass_mₑ": 2.4, "hole_masses_by_direction_mₑ": {"along b": 1.6, "along a": 2.5, "along c": 5.1}, "hole_mass_within_layers_mₑ": 1.9, "hole_density_of_states_mass_mₑ": 5.4, "effective_density_of_valence_states_at_300_K_per_cm3": 3.2e+20, "valence_top_at": "near k = (0.14, 0, 0.5)", "distance_to_the_next_valence_band_eV": 0.0}, "structure": {"cell": {"a": 4.993, "b": 10.84, "c": 4.956}, "sites": [["Sb", "4c", 0.1338, 0.3143, 0.2059], ["S", "2a", 0, 0, 0.191], ["O", "4c", 0.0074, 0.7497, 0.8648], ["O", "4c", 0.0432, 0.1089, 0.3636], ["O", "4c", 0.239, 0.9824, 0.0154]], "relaxed_in": "r²SCAN+rVV10", "starting_structure": "a guess, made by putting other elements into another crystal's structure, and relaxing or resizing it with learned potentials"}, "ground_state": {"method": "r²SCAN+rVV10", "program": "dft", "energy_above_hull_meV_per_atom": 0, "magnetic_order": "none"}, "run_times": {"this_property": ["r²SCAN+rVV10 single point with band energies, 6 runs (18 atoms, 48 k-points): from 12 s (bands at 80 k-points) to 75 s (bands at 320 k-points) on 16 vCPUs (AMD EPYC), summing to 3.9 min.", "r²SCAN+rVV10 single point with band energies (18 atoms, 48 k-points, bands at 2 k-points): 42 s on 4 vCPUs (AMD EPYC).", "BoltzTraP2, band interpolation and Boltzmann transport (18 atoms, 6 bands, 613 irreducible k-points): 20 s on 4 vCPUs (AMD EPYC).", "Together these used 66 vCPU-minutes."]}}